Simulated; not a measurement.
{"formula": "Y3AsO7", "space_group": "Cmcm", "property": "orbital make-up of the electronic states", "method": {"name": "r²SCAN, with Löwdin's projections of the states", "program": "our DFT code", "known_error": "In our tests on 61 crystals, our DFT code and VASP agreed within 0.05 eV on a centre and 1 point on a share nine times in ten, but another choice of orbitals often changes a share by 10 to 60% of itself, and typically moves a centre by 0.1 eV, or by 0.3 for an early metal's d and 0.7 for a metal's p."}, "notes": ["Our DFT code projects the states on free atoms' orbitals, made orthogonal by Löwdin's method, and our own script averages over energy, so counts and shares are approximate.", "A shell's centre is the mean energy of the middle 80% of its filled states, over all its element's atoms, and its marks are the means around their 10% and 90% points. Its count includes its share of the bonds, so a formally empty shell has one too.", "What a shell has below the lowest energy that is counted, as in the 2s bands of N, O and F, is left out, so its count can be short.", "Energies are from the valence-band top, and states are counted down to −12 eV, or −17 for As 4s. A shell may have gaps between its marks, so its centre is a mean and needn't be a level. Weight in a distant band can pull a mark far out, and the centre too.", "The shares of the highest filled and the lowest empty state are means over any states that are degenerate with them. Those within 0.3 eV can differ, since a flatter band nearby can outweigh that state.", "The rest of the states lies in shells that aren't named, such as most elements' outer s, or in no orbital, as between the atoms. Most metals' empty p shells aren't projected on, so their neighbours' counts and shares take in part of that weight.", "The d shell of Y is wide enough to take in part of the neighbours' states, so its weight in the filled states can be too high.", "The remaining notes are on the crystal's structure and ground state.", "The gap in r²SCAN is typically 20 to 30% too narrow, by our tests."], "values": {"filled_shells": {"Y 4d": {"electrons_per_atom": 1.2, "centre_eV": -2.56, "lower_mark_eV": -4.5, "upper_mark_eV": -1.2}, "As 4s": {"electrons_per_atom": 0.7, "centre_eV": -9.15, "lower_mark_eV": -9.9, "upper_mark_eV": -6.7}, "As 4p": {"electrons_per_atom": 1.2, "centre_eV": -5.23, "lower_mark_eV": -7.0, "upper_mark_eV": -3.6}, "O 2p": {"electrons_per_atom": 4.9, "centre_eV": -2.18, "lower_mark_eV": -4.9, "upper_mark_eV": -0.7}}, "shares_within_0.3_eV_of_the_valence_band_top_percent": {"O 2p": 95, "Y 4d": 3, "the rest": 2}, "shares_within_0.3_eV_of_the_conduction_band_bottom_percent": {"O 2p": 33, "As 4s": 30, "Y 4d": 19, "the rest": 17}, "shares_of_the_highest_filled_state_percent": {"O 2p": 97, "Y 4d": 1, "the rest": 2}, "shares_of_the_lowest_empty_state_percent": {"O 2p": 31, "As 4s": 29, "Y 4d": 18, "the rest": 22}}, "structure": {"cell": {"a": 7.271, "b": 10.278, "c": 7.287}, "sites": [["Y", "4a", 0, 0, 0], ["Y", "8g", 0.2334, 0.2683, 0.25], ["As", "4b", 0, 0.5, 0], ["O", "4c", 0, 0.1363, 0.25], ["O", "4c", 0, 0.4428, 0.25], ["O", "4c", 0, 0.8704, 0.25], ["O", "16h", 0.183, 0.3795, 0.5289]], "relaxed_in": "r²SCAN", "starting_structure": "a guess, made by putting other elements into another crystal's structure, and relaxing or resizing it with learned potentials"}, "ground_state": {"method": "r²SCAN", "program": "our DFT code", "energy_above_hull_meV_per_atom": 33, "magnetic_order": "none"}, "run_times": {"this_property": ["Our DFT code, r²SCAN single point with density of states (22 atoms, 100 k-points, 800-point k-mesh for the density of states): 35 s on 16 vCPUs (AMD EPYC)."]}}